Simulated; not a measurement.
{"formula": "FrPdIO6", "space_group": "P312", "property": "effective masses", "method": {"name": "r²SCAN without spin–orbit coupling or phonons, as the bare bands' conductivity masses, averaged over each edge's carriers at 300 K", "program": "The DFT code and BoltzTraP2 26.3.1"}, "notes": ["A carrier's mass is the harmonic mean over directions.", "The distance to the next band is the least at one k-point, among the states within 0.1 eV of the edge.", "Spin–orbit coupling on its heavy atoms can change the masses markedly.", "Values are capped at 50 mₑ. A heavier mass is only rough, and the interpolation's noise can make it far too light.", "Coordinates of k are in the reciprocal axes of the conventional cell.", "The remaining notes are on the crystal's structure and ground state.", "Nearly all the compounds of Fr from which the hull is built are copies of like elements' compounds, so a missing competing phase is likelier than usual.", "In our tests on compounds of Rh, Ir, Pd, Pt or Au with oxygen or a halogen, the gap in r²SCAN was typically 30 to 50% narrower than HSE06's, which may itself be too wide."], "caution": "Some of these results are doubtful; see the notes after them.", "values": {"electron_mass_mₑ": 2.9, "electron_masses_by_direction_mₑ": {"in the ab plane": 2.1, "along c": 11}, "electron_density_of_states_mass_mₑ": 4.4, "effective_density_of_conduction_states_at_300_K_per_cm3": 2.3e+20, "conduction_bottom_at": "near k = (0.33, 0.33, 0.02)", "distance_to_the_next_conduction_band_eV": 0.46, "hole_mass_mₑ": 6.9, "hole_masses_by_direction_mₑ": {"in the ab plane": 4.7, "along c": "over 50"}, "hole_density_of_states_mass_mₑ": 10, "effective_density_of_valence_states_at_300_K_per_cm3": 8.3e+20, "valence_top_at": "near k = (0.67, −0.33, 0.15)", "distance_to_the_next_valence_band_eV": 0.22}, "structure": {"cell": {"a": 5.161, "c": 7.033}, "sites": [["Fr", "1a", 0, 0, 0], ["Pd", "1d", "1/3", "2/3", 0.5], ["I", "1f", "2/3", "1/3", 0.5], ["O", "6l", 0.3793, 0.0153, 0.6529]], "relaxed_in": "r²SCAN", "starting_structure": "a guess, made by putting other elements into another crystal's structure, with its cell estimated from like compounds, by learned potentials and a fit to DFT's volumes"}, "ground_state": {"method": "r²SCAN", "program": "dft", "energy_above_hull_meV_per_atom": 0, "magnetic_order": "none"}, "notes_on_the_results": {"notes": ["The valence band comes within 0.02 eV of its top at a point near k = (0.33, 0.33, 0.02) too.", "Holes, whose edge lies at a point near k = (0.67, −0.33, 0.15): 4.71 mₑ in the ab plane and 81 along c, with a harmonic mean of 6.86. Their band comes within 0.02 eV of that edge at a point near k = (0.33, 0.33, 0.02), where the gap counts as direct. Their density-of-states mass, with all bands and valleys, is 10.3 mₑ. At the edge's own wavevector, the next band lies 0.30 eV lower. Among the states within 0.1 eV of the edge, that vertical distance falls to about 0.22 eV."], "on_the_method": {"known_error": "We have no test on bands as narrow as its holes', whose masses depend strongly on the functional, and whose real carriers often hop as small polarons."}}, "run_times": {"this_property": ["r²SCAN single point with band energies, 3 runs (9 atoms, 81 k-points): from 13 s (bands at 2 k-points) to 20 s (bands at 50 k-points) on 4 vCPUs (Intel Xeon), summing to 48 s.", "r²SCAN single point with band energies, 3 runs (9 atoms, 81 k-points): from 22 s (bands at 195 k-points) to 39 s (bands at 320 k-points) on 16 vCPUs (Intel Xeon), summing to 83 s.", "BoltzTraP2, band interpolation and Boltzmann transport (9 atoms, 4 bands, 229 irreducible k-points): 5 s on 4 vCPUs (AMD EPYC).", "Together these used 26 vCPU-minutes."]}}